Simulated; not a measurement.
{"series": "Single impacts of H at 25 eV on bare amorphous Al₂O₃, along the normal", "what_changes": "the aim", "about": "These values are gathered from the members' own records, and the series may have further members that aren't given here. A pair of members is compared in the methods that have both. The methods disagree on it if two put it in opposite orders, each by more than any stated margin, and it's otherwise too close to tell if one is within that margin. Signs are counted likewise. A percentage is null where the mean size is within the margin. Agreement between methods doesn't show that they're right.", "quantities": [{"quantity": "the greatest kinetic energy of any of the slab's atoms, in eV", "methods_and_checks": ["Each value is from one trajectory of a neutral atom into a slab at rest, by Born–Oppenheimer dynamics in VASP in the functional that is named. It hasn't been checked against measurements."], "members": [{"member": "a point 0.1 Å from the highest Al atom", "r²SCAN": 3.0}, {"member": "point 1 of an evenly scattered sequence", "note": "Its own record lists a doubt.", "r²SCAN": 0.81}]}, {"quantity": "the potential energy at the step with the greatest force on the projectile, in eV", "methods_and_checks": ["Single points in VASP on structures from one r²SCAN trajectory for each member, counted from the slab at rest and the projectile far away. All the methods share those structures, and what an impact leaves is partly chance, so their agreement doesn't make a jump between members a trend. No such energy has been checked against a measurement."], "members": [{"member": "a point 0.1 Å from the highest Al atom", "r²SCAN": 23.83, "r²SCAN+rVV10": 23.81, "PBEsol": 23.62, "RPBE": 24.0}, {"member": "point 1 of an evenly scattered sequence", "note": "Its own record lists a doubt.", "r²SCAN": 11.39, "r²SCAN+rVV10": 11.34, "PBEsol": 10.78, "RPBE": 11.36}], "agreement": {"margin": 0.2, "all methods": {"on_each_member's_sign": {"agree": 2, "disagree": 0}, "on_each_pair's_order": {"agree": 1, "disagree": 0}}, "r²SCAN+rVV10 against r²SCAN": {"on_each_member's_sign": {"agree": 2, "disagree": 0}, "on_each_pair's_order": {"agree": 1, "disagree": 0}, "mean_difference": -0.035, "mean_absolute_difference_as_percent_of_the_mean_size": 0.2, "mean_absolute_difference_in_changes_between_members_as_percent_of_their_mean_size": 0.2}, "PBEsol against r²SCAN": {"on_each_member's_sign": {"agree": 2, "disagree": 0}, "on_each_pair's_order": {"agree": 1, "disagree": 0}, "mean_difference": -0.41, "mean_absolute_difference_as_percent_of_the_mean_size": 2.3, "mean_absolute_difference_in_changes_between_members_as_percent_of_their_mean_size": 3.2}, "RPBE against r²SCAN": {"on_each_member's_sign": {"agree": 2, "disagree": 0}, "on_each_pair's_order": {"agree": 1, "disagree": 0}, "mean_difference": 0.07, "mean_absolute_difference_as_percent_of_the_mean_size": 0.6, "mean_absolute_difference_in_changes_between_members_as_percent_of_their_mean_size": 1.6}}}]}